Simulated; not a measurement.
{"series": "Nb at the grain boundaries of Mo (bcc)", "what_changes": "the boundary", "about": "These values are gathered from the members' own records, and the series may have further members that aren't given here. A pair of members is compared in the methods that have both. The methods disagree on it if two put it in opposite orders, each by more than any stated margin, and it's otherwise too close to tell if one is within that margin. Signs are counted likewise. A percentage is null where the mean size is within the margin. Agreement between methods doesn't show that they're right.", "quantities": [{"quantity": "segregation energy, in eV: the guest's lowest form at the boundary less its lowest in the bulk, so negative where it's bound", "methods_and_checks": ["r²SCAN relaxations, from a learned potential's search, with the other methods as single points on those structures, scaled to their own lattices. They're at 0 K, with one guest in a small periodic cell. In our tests on 14 cases in metals, twice the area moved the lowest segregation energy by 0.04 eV on average (6% of the mean size, and at most 0.20 eV), and the change in the work of separation by 0.05 eV on average (5% of the mean size, and at most 0.39 eV). Harder searches on other potentials found a form over 0.05 eV lower, in the bulk or at the boundary, in none of 40 random cases, and on the faces in 1 of 40. This sort missed its lab check, of segregation energies in metals. Differences between guests' enthalpies in one metal were off by 0.43 eV, or 139% of their measured size. The median of three of our higher-energy boundaries stood for a polycrystal. Ours is the lowest site's energy at 0 K, while a measurement is made hot, and averages over many sites."], "members": [{"member": "Σ3 (112)[1-10] symmetric tilt boundary", "r²SCAN": 0.04, "PBEsol": 0.05, "RPBE": 0.04}, {"member": "Σ3 (110) twist boundary", "r²SCAN": 0.05, "PBEsol": 0.05, "RPBE": 0.05}, {"member": "Σ5 (310)[001] symmetric tilt boundary", "r²SCAN": -0.09, "PBEsol": -0.08, "RPBE": -0.07}, {"member": "Σ13 (431)[-111] symmetric tilt boundary", "r²SCAN": -0.3, "PBEsol": -0.28, "RPBE": -0.26}, {"member": "Σ11 (332)[1-10] symmetric tilt boundary", "r²SCAN": -0.22, "PBEsol": -0.19, "RPBE": -0.18}, {"member": "Σ13 (510)[001] symmetric tilt boundary", "r²SCAN": -0.44, "PBEsol": -0.42, "RPBE": -0.4}, {"member": "Σ7 (321)[-111] symmetric tilt boundary", "r²SCAN": -0.28, "PBEsol": -0.26, "RPBE": -0.24}, {"member": "Σ3 (111)[1-10] symmetric tilt boundary", "r²SCAN": -0.08, "PBEsol": -0.06, "RPBE": -0.05}, {"member": "Σ11 (113)[1-10] symmetric tilt boundary", "r²SCAN": -0.57, "PBEsol": -0.52, "RPBE": -0.5}, {"member": "Σ17 (530)[001] symmetric tilt boundary", "r²SCAN": -0.21, "PBEsol": -0.17, "RPBE": -0.17}, {"member": "Σ9 (114)[1-10] symmetric tilt boundary", "r²SCAN": -0.55, "PBEsol": -0.51, "RPBE": -0.49}, {"member": "Σ19 (116)[1-10] symmetric tilt boundary", "r²SCAN": -0.4, "PBEsol": -0.4, "RPBE": -0.35}, {"member": "Σ5 (210)[001] symmetric tilt boundary", "r²SCAN": -0.23, "PBEsol": -0.2, "RPBE": -0.2}, {"member": "Σ9 (221)[1-10] symmetric tilt boundary", "r²SCAN": -0.5, "PBEsol": -0.44, "RPBE": -0.43}, {"member": "Σ5 (001) twist boundary", "r²SCAN": -0.16, "PBEsol": -0.11, "RPBE": -0.12}], "agreement": {"margin": 0.05, "all methods": {"on_each_member's_sign": {"agree": 12, "disagree": 0, "too_close_to_tell": 3}, "on_each_pair's_order": {"agree": 90, "disagree": 0, "too_close_to_tell": 15}}, "PBEsol against r²SCAN": {"on_each_member's_sign": {"agree": 13, "disagree": 0, "too_close_to_tell": 2}, "on_each_pair's_order": {"agree": 90, "disagree": 0, "too_close_to_tell": 15}, "mean_difference": 0.0267, "mean_absolute_difference_as_percent_of_the_mean_size": 9.7, "mean_absolute_difference_in_changes_between_members_as_percent_of_their_mean_size": 9.2}, "RPBE against r²SCAN": {"on_each_member's_sign": {"agree": 12, "disagree": 0, "too_close_to_tell": 3}, "on_each_pair's_order": {"agree": 92, "disagree": 0, "too_close_to_tell": 13}, "mean_difference": 0.038, "mean_absolute_difference_as_percent_of_the_mean_size": 13.8, "mean_absolute_difference_in_changes_between_members_as_percent_of_their_mean_size": 9.9}}}, {"quantity": "change in the ideal work of separation, in eV for each guest, when the boundary is parted into two free faces, with the guest in its lowest form on or just under either face", "methods_and_checks": ["r²SCAN relaxations, from a learned potential's search, with the other methods as single points on those structures, scaled to their own lattices. They're at 0 K, with one guest in a small periodic cell. In our tests on 14 cases in metals, twice the area moved the lowest segregation energy by 0.04 eV on average (6% of the mean size, and at most 0.20 eV), and the change in the work of separation by 0.05 eV on average (5% of the mean size, and at most 0.39 eV). Harder searches on other potentials found a form over 0.05 eV lower, in the bulk or at the boundary, in none of 40 random cases, and on the faces in 1 of 40. This sort passed its lab check, of the sign of a guest's effect on cohesion in metals. Most of those measurements are loose, and the size of the change is unchecked."], "members": [{"member": "Σ3 (112)[1-10] symmetric tilt boundary", "r²SCAN": -0.15, "PBEsol": -0.18, "RPBE": -0.11}, {"member": "Σ3 (110) twist boundary", "r²SCAN": -0.24, "PBEsol": -0.23, "RPBE": -0.19}, {"member": "Σ5 (310)[001] symmetric tilt boundary", "r²SCAN": -0.14, "PBEsol": -0.15, "RPBE": -0.1}, {"member": "Σ13 (431)[-111] symmetric tilt boundary", "r²SCAN": 0.12, "PBEsol": 0.1, "RPBE": 0.13}, {"member": "Σ11 (332)[1-10] symmetric tilt boundary", "r²SCAN": 0.03, "PBEsol": -0.02, "RPBE": 0.04}, {"member": "Σ13 (510)[001] symmetric tilt boundary", "r²SCAN": 0.35, "PBEsol": 0.33, "RPBE": 0.36}, {"member": "Σ7 (321)[-111] symmetric tilt boundary", "r²SCAN": 0.13, "PBEsol": 0.12, "RPBE": 0.14}, {"member": "Σ3 (111)[1-10] symmetric tilt boundary", "r²SCAN": -0.04, "PBEsol": -0.08, "RPBE": -0.02}, {"member": "Σ11 (113)[1-10] symmetric tilt boundary", "r²SCAN": 0.45, "PBEsol": 0.39, "RPBE": 0.42}, {"member": "Σ17 (530)[001] symmetric tilt boundary", "r²SCAN": 0.01, "PBEsol": -0.02, "RPBE": 0.02}, {"member": "Σ9 (114)[1-10] symmetric tilt boundary", "r²SCAN": 0.4, "PBEsol": 0.35, "RPBE": 0.38}, {"member": "Σ19 (116)[1-10] symmetric tilt boundary", "r²SCAN": 0.28, "PBEsol": 0.26, "RPBE": 0.27}, {"member": "Σ5 (210)[001] symmetric tilt boundary", "r²SCAN": 0.0, "PBEsol": -0.02, "RPBE": 0.01}, {"member": "Σ9 (221)[1-10] symmetric tilt boundary", "r²SCAN": 0.3, "PBEsol": 0.24, "RPBE": 0.28}, {"member": "Σ5 (001) twist boundary", "note": "The host's moves on the faces count from a stored cell, which moves by up to 0.5 Å with no guest.", "r²SCAN": 0.0, "PBEsol": -0.06, "RPBE": 0.0}], "agreement": {"margin": 0.05, "all methods": {"on_each_member's_sign": {"agree": 10, "disagree": 0, "too_close_to_tell": 5}, "on_each_pair's_order": {"agree": 89, "disagree": 0, "too_close_to_tell": 16}}, "PBEsol against r²SCAN": {"on_each_member's_sign": {"agree": 10, "disagree": 0, "too_close_to_tell": 5}, "on_each_pair's_order": {"agree": 89, "disagree": 0, "too_close_to_tell": 16}, "mean_difference": -0.0313, "mean_absolute_difference_as_percent_of_the_mean_size": 18.6, "mean_absolute_difference_in_changes_between_members_as_percent_of_their_mean_size": 9.9}, "RPBE against r²SCAN": {"on_each_member's_sign": {"agree": 10, "disagree": 0, "too_close_to_tell": 5}, "on_each_pair's_order": {"agree": 90, "disagree": 0, "too_close_to_tell": 15}, "mean_difference": 0.00867, "mean_absolute_difference_as_percent_of_the_mean_size": 11.0, "mean_absolute_difference_in_changes_between_members_as_percent_of_their_mean_size": 10.4}}}]}